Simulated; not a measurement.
{"material": "amorphous As₂₁Ge₇Se₇₂", "family": "chalcogenide glasses", "design": {"Ge": 7, "As": 21, "Sb": 0, "Si": 0, "Ga": 0, "chalcogens": {"Se": 100}}, "nominal_atomic_percent": {"As": 21, "Ge": 7, "Se": 72.0}, "method": "One small cell of this glass, which a learned potential quenched from the melt. r²SCAN-D3 in the DFT code relaxed the atoms without spin, in a cell whose volume the potential had set, and HSE06 was run on the result. A gap lies between a cell's highest filled and lowest empty levels at Γ. The gap without tail states leaves about four orbitals per hundred atoms out of each band. The formation energy is from the elements' crystals, with no correction. The quench is many orders of magnitude faster than any real melt's, and the glass has no hydrogen or pores, so a deposited film may be denser or lighter. This composition may crystallise or unmix when it is really melted. In tests r²SCAN-D3 lowered the potential's resting cells by 20 to 75 meV/atom, so the potential's structures are approximate.", "check_against_measurements": "None of these values has been checked against measurements.", "atoms_in_the_cell": {"As": 16, "Ge": 6, "Se": 56}, "shows_crystalline_order": false, "formation_energy_ev_per_atom": -0.038, "r2scan_gap_ev": 0.86, "r2scan_gap_without_tail_states_ev": 1.663, "hse06_gap_ev": 1.295, "hse06_gap_without_tail_states_ev": 2.21, "relaxation": {"converged": true, "steps": 36, "energy_change_ev": -2.913, "largest_force_left_ev_per_angstrom": 0.042}, "structure_from_the_learned_potential": {"cubic_cell_side_angstrom": 13.439, "positions_angstrom": {"As": [[0.094, 8.532, 1.415], [9.047, 13.432, 2.433], [3.346, 8.759, 6.046], [2.948, 2.15, 9.935], [3.383, 7.563, 2.102], [3.151, 6.934, 12.735], [0.093, 12.967, 10.663], [7.897, 10.92, 0.546], [8.405, 8.582, 3.631], [2.388, 11.051, 2.829], [2.618, 1.381, 2.761], [9.962, 11.448, 5.352], [5.807, 5.121, 0.93], [4.337, 3.486, 13.172], [1.452, 9.633, 10.781], [6.61, 8.863, 6.699]], "Ge": [[4.586, 10.015, 13.385], [9.606, 5.654, 9.454], [9.511, 2.924, 6.713], [4.338, 1.488, 5.469], [13.025, 1.982, 12.823], [12.216, 4.319, 10.368]], "Se": [[8.301, 7.488, 10.261], [12.978, 6.274, 2.186], [7.124, 7.15, 5.073], [8.724, 3.037, 0.562], [0.999, 13.029, 2.889], [10.079, 7.466, 0.457], [12.349, 0.471, 6.594], [10.73, 3.707, 1.658], [0.982, 7.448, 11.751], [0.705, 8.908, 8.556], [9.322, 12.806, 0.114], [0.088, 4.266, 12.334], [11.862, 6.378, 9.248], [6.195, 2.353, 12.112], [4.684, 0.3, 3.455], [9.165, 6.59, 2.445], [10.968, 12.266, 3.324], [5.125, 1.162, 10.382], [13.181, 6.823, 5.821], [9.958, 3.862, 10.968], [1.46, 0.556, 12.434], [8.931, 11.104, 10.414], [8.348, 4.795, 7.626], [2.386, 10.798, 0.397], [13.349, 2.947, 8.782], [11.059, 5.888, 5.403], [7.911, 1.903, 5.224], [9.577, 9.193, 9.234], [10.289, 9.056, 5.092], [2.056, 10.388, 7.318], [5.417, 8.789, 1.806], [11.481, 3.564, 5.518], [8.018, 0.972, 9.244], [2.368, 0.41, 8.321], [0.493, 9.7, 3.485], [4.244, 5.434, 2.729], [4.456, 0.035, 7.364], [11.24, 9.366, 1.135], [5.973, 11.828, 12.825], [2.224, 2.401, 4.931], [12.188, 1.825, 1.631], [10.179, 1.106, 8.104], [1.006, 6.028, 3.998], [7.544, 12.159, 8.811], [6.011, 3.154, 5.837], [11.582, 0.798, 11.349], [4.717, 7.811, 7.782], [3.907, 5.024, 11.393], [7.366, 11.727, 2.77], [4.577, 8.473, 11.575], [3.541, 3.736, 8.187], [12.892, 10.793, 11.528], [12.03, 11.643, 6.635], [7.024, 3.447, 2.149], [5.131, 10.239, 5.375], [1.414, 4.699, 8.16]]}}, "structure_relaxed_by_dft": {"cubic_cell_side_angstrom": 13.439, "positions_angstrom": {"As": [[0.256, 8.776, 1.436], [9.073, 0.549, 2.968], [4.182, 8.624, 5.943], [2.87, 1.894, 9.825], [3.287, 7.579, 1.66], [3.369, 7.37, 12.379], [0.1, 12.795, 10.108], [7.792, 11.301, 1.392], [8.094, 8.812, 3.652], [2.529, 11.233, 2.911], [1.637, 1.37, 2.603], [9.573, 11.668, 5.916], [6.14, 5.174, 0.996], [4.664, 3.753, 13.014], [1.536, 9.656, 10.158], [7.151, 8.026, 6.88]], "Ge": [[4.661, 10.355, 0.1], [9.515, 5.384, 9.475], [9.028, 2.798, 6.688], [3.832, 1.628, 5.074], [13.239, 1.888, 12.802], [12.286, 4.035, 10.061]], "Se": [[8.165, 7.073, 10.444], [13.09, 6.429, 1.87], [7.154, 6.872, 4.714], [8.625, 3.328, 0.289], [0.638, 12.628, 3.189], [10.157, 8.742, 0.51], [12.992, 12.636, 7.707], [10.693, 4.083, 1.116], [1.176, 7.634, 11.408], [1.062, 8.785, 7.934], [9.5, 12.852, 0.821], [0.264, 4.087, 11.937], [11.725, 6.208, 9.149], [6.203, 2.891, 11.371], [3.972, 0.766, 2.808], [9.335, 7.316, 2.206], [10.825, 13.116, 4.421], [4.994, 1.047, 10.566], [12.861, 6.229, 5.643], [10.057, 3.443, 10.708], [1.804, 0.905, 13.329], [8.506, 10.623, 10.948], [8.027, 4.679, 7.748], [2.436, 10.99, 0.462], [13.322, 2.951, 8.168], [10.698, 5.649, 5.071], [7.253, 1.648, 5.562], [9.8, 8.861, 10.219], [9.934, 9.358, 5.162], [2.628, 10.211, 6.93], [5.318, 8.829, 1.818], [10.688, 3.284, 5.06], [8.396, 0.544, 9.535], [2.719, 13.431, 8.268], [1.195, 9.261, 3.586], [4.079, 5.457, 2.338], [4.555, 0.107, 6.839], [11.673, 10.113, 1.639], [6.095, 12.194, 13.327], [1.7, 2.426, 5.152], [11.898, 2.098, 1.396], [10.049, 1.027, 7.905], [0.685, 5.539, 3.751], [7.539, 11.858, 9.122], [5.625, 3.29, 5.06], [11.85, 0.583, 11.303], [5.014, 7.244, 7.749], [4.269, 5.456, 11.301], [7.286, 12.444, 3.485], [4.758, 9.074, 11.51], [3.584, 3.574, 8.292], [12.871, 10.626, 10.872], [11.428, 10.928, 7.353], [7.147, 3.345, 2.182], [6.1, 10.092, 6.123], [1.49, 4.679, 8.14]]}}, "run_times": ["a learned potential's quench at 0.5 K/ps in LAMMPS, 4 melts to a run, 4 runs (400 atoms): 6,294 to 6,357 s each on 4 vCPUs (AMD EPYC).", "a learned potential's quench of 6 small cells in LAMMPS (79 atoms): 157 s on 4 vCPUs (Intel Xeon).", "r²SCAN-D3 relaxation, 6 runs (78 to 82 atoms): 157 to 666 s each on 16 vCPUs (AMD EPYC, Intel Xeon).", "r²SCAN-D3 single point, 6 runs (78 to 82 atoms): 8 to 12 s each on 16 vCPUs (AMD EPYC).", "HSE06 single point, 6 runs (78 to 82 atoms): 26 to 40 s each on 16 vCPUs (AMD EPYC)."]}